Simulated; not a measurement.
{"subject": "Diffusion of N along the (20-21)[1-210] symmetric tilt boundary of Ru (hcp)", "series": ["Solutes and the host's own atoms diffusing along the (20-21)[1-210] symmetric tilt boundary of Ru (hcp), in which the moving element changes", "Diffusion of N along grain boundaries of Ru (hcp), in which the boundary changes", "Diffusion of N along the (20-21)[1-210] symmetric tilt boundary of metals, in which the host changes"], "method": "Plane-wave PAW r²SCAN, at a cutoff of 510 eV, with no spin–orbit coupling, zero-point energy, tunnelling or entropy. The periodic cell has 132 sites and one defect, 8.1 Å from its images. Its size is fixed, as are the atoms at its second boundary, 12.5 Å away. The perfect crystal's cell has 96 sites, and meshes that are about as dense. A learned potential proposed the defect's forms and the hops between them, some of several atoms at once, within about 4.5 Å of the boundary. An optimiser of ours then relaxed on r²SCAN's forces the forms that might be lowest, and the forms and saddles of the lowest routes, aiming at 0.03 eV/Å, on 5 k-points and with a Gaussian smearing of 0.25 eV. Those runs had no spin. Hops in which atoms pass from site to site in a ring round the cell were left out. Each relaxed hop was traced from end to end, in steps that move no atom by more than about 1 Å, so a short one may have no points but its ends and its top. No frequencies were calculated. Each energy is a single point on 33 k-points, with a search for lower electronic states, extrapolated from a smearing of 0.15 eV. There the program solves a few k-points and interpolates to the rest, and the search's trials take a coarser mesh. The other methods are such single points on r²SCAN's deciding structures, on 33 k-points, scaled to their own volume of Ru: PBEsol (480 eV, lengths × 0.9954) and RPBE (480 eV, lengths × 1.0116). Lengths, charges and moments are r²SCAN's. A route is a chain of hops that carries N on without end, at least partly along the named direction, and its migration barrier is its highest point over that defect's lowest form. Each activation energy counts from the lowest state in its own cell, so where the boundary binds the mover it can have a higher one than the crystal and still carry more. An activation energy adds the cost of forming that defect from the lowest state of N in the same cell, with the host's atoms taken from or given to the perfect crystal. N was made to travel only as an interstitial.", "known_errors": "In random cases without a gap, a second search, twice as hard and on another potential, changed the easiest direction's value by 0.03 eV on average (2% of the mean value), and by over 0.1 eV in 4 of 32, and the other direction's by 0.02 eV on average (1% of the mean value), and by over 0.1 eV in 3 of 32. In tests, mostly of metals' grain boundaries, a new search in a cell of about twice the area changed the easiest direction's value by 0.15 eV on average (8% of the mean value), and by over 0.1 eV in 7 of 12, and the other direction's by 0.13 eV on average (6% of the mean value), and by over 0.1 eV in 3 of 11. One ordered boundary or interface at 0 K isn't a real one, which is more disordered and has many routes.", "lab_check": "This sort missed its lab check, of activation energies in metals. Differences between guests in one metal were off by 0.41 eV, or 148% of their measured size. Differences between metals' self-diffusion were off by 0.50 eV, or 54% of their measured size. Most guests' measurements are of the triple product, which includes segregation, and were compared with the route's top over the guest in the perfect crystal. The median of three of our higher-energy boundaries stood for a polycrystal. Each was taken in its easiest direction, though a real polycrystal needs the harder ones too.", "clean_boundary": {"method": "r²SCAN", "crystal": "hcp", "disorientation_deg": 30.73, "energy_J_m2": 1.03, "excess_volume_A": 0.12, "work_of_separation_J_m2": 5.5, "roomiest_hole_radius_A": 2.03, "roomiest_hole_radius_in_the_bulk_A": 1.89, "repeat_in_coincidence_cells": 1, "found_by": "A search of 1,447 trials on interatomic potentials, ranked by the learned PET-MAD, varied the grains' slide, the boundary's number of atoms and its repeat, at the crystal's composition. r²SCAN relaxed the lowest candidates, and this is the lowest of those that ended soundly, or the simplest that ties with it."}, "in_the_perfect_crystal": [{"defect": "N on a site", "searched": {"PET-MAD": {"starts": 7, "forms": 3}, "r²SCAN": {"forms": 1}}, "forms": [{"form": "A", "N": {"neighbours_A": {"Ru": [1.98, 1.98, 1.98, 1.98, 2.05]}, "next_atom_beyond_those_A": 3.24, "Voronoi_volume_A3": 11.2, "from_the_nearest_Ru_site_A": 1.76, "Bader_charge_e": -1.04}, "over_the_lowest_form_eV": {"r²SCAN": 0.0}}], "lowest_form_over_the_lowest_state_of_N_here_eV": {"r²SCAN": 1.59, "PBEsol": 1.79, "RPBE": 1.47}}, {"defect": "N as an interstitial", "searched": {"PET-MAD": {"starts": 23, "forms": 2, "paths": 15}, "r²SCAN": {"forms": 2, "paths": 2, "further_tops_looked_at": 1}}, "forms": [{"form": "A", "N": {"neighbours_A": {"Ru": [2.01, 2.01, 2.01, 2.01, 2.01, 2.01]}, "next_atom_beyond_those_A": 3.35, "Voronoi_volume_A3": 8.1, "Bader_charge_e": -1.13}, "over_the_lowest_form_eV": {"r²SCAN": 0.0}}], "lowest_form_over_the_lowest_state_of_N_here_eV": {"r²SCAN": 0.0, "PBEsol": 0.0, "RPBE": 0.0}, "main_hops": [{"hop": 1, "between_forms": ["A", "A"], "atoms_that_move_A": [["N", 2.13]], "N_at_the_top": {"neighbours_A": {"Ru": [1.81, 1.82, 1.82]}, "next_atom_beyond_those_A": 2.66, "Voronoi_volume_A3": 9.3, "Bader_charge_e": -0.94}, "top_over_its_two_ends_eV": {"r²SCAN": [1.01, 1.01]}, "top_over_the_lowest_form_eV": {"r²SCAN": 1.01}}], "lowest_route_in_any_direction": {"hops_in_a_repeat": 2, "repeat_A": 4.26, "highest_hop": 1, "migration_barrier_eV": {"r²SCAN": 1.01, "PBEsol": 1.06, "RPBE": 0.88}}}], "at_the_boundary": [{"defect": "N on a site", "searched": {"PET-MAD": {"starts": 25, "forms": 10}, "r²SCAN": {"forms": 3}}, "forms": [{"form": "A", "N": {"height_A": 0.22, "neighbours_A": {"Ru": [1.93, 1.97, 1.98, 2.23, 2.23]}, "next_atom_beyond_those_A": 2.81, "Voronoi_volume_A3": 11.9, "from_the_nearest_Ru_site_A": 1.67, "Bader_charge_e": -1.0}, "over_the_lowest_form_eV": {"r²SCAN": 0.0}}], "lowest_form_over_the_lowest_state_of_N_here_eV": {"r²SCAN": 1.09, "PBEsol": 1.26, "RPBE": 1.0}}, {"defect": "N as an interstitial", "searched": {"PET-MAD": {"starts": 76, "forms": 28, "paths": 306}, "r²SCAN": {"forms": 11, "paths": 12, "further_tops_looked_at": 10}}, "forms": [{"form": "A", "N": {"height_A": 0.0, "neighbours_A": {"Ru": [2.03, 2.03, 2.03, 2.03, 2.07, 2.07]}, "next_atom_beyond_those_A": 3.39, "Voronoi_volume_A3": 9.3, "Bader_charge_e": -1.09}, "over_the_lowest_form_eV": {"r²SCAN": 0.0}}, {"form": "B", "N": {"height_A": 0.0, "neighbours_A": {"Ru": [2.02, 2.02, 2.06, 2.06, 2.06, 2.06]}, "next_atom_beyond_those_A": 2.68, "Voronoi_volume_A3": 8.9, "Bader_charge_e": -1.09}, "over_the_lowest_form_eV": {"r²SCAN": 0.04}}, {"form": "C", "N": {"height_A": 3.39, "neighbours_A": {"Ru": [1.99, 1.99, 1.99, 2.02, 2.04, 2.04]}, "next_atom_beyond_those_A": 3.32, "Voronoi_volume_A3": 8.2, "Bader_charge_e": -1.13}, "over_the_lowest_form_eV": {"r²SCAN": 1.13}}, {"form": "D", "N": {"height_A": 2.9, "neighbours_A": {"Ru": [1.97, 1.98, 1.98, 2.05, 2.05, 2.05]}, "next_atom_beyond_those_A": 3.3, "Voronoi_volume_A3": 8.3, "Bader_charge_e": -1.12}, "over_the_lowest_form_eV": {"r²SCAN": 1.25}}, {"form": "E", "N": {"height_A": 3.97, "neighbours_A": {"Ru": [1.98, 1.99, 1.99, 2.02, 2.02, 2.04]}, "next_atom_beyond_those_A": 3.32, "Voronoi_volume_A3": 8.1, "Bader_charge_e": -1.12}, "over_the_lowest_form_eV": {"r²SCAN": 1.25}}, {"form": "F", "N": {"height_A": 1.84, "neighbours_A": {"Ru": [1.92, 1.92, 1.93, 2.12, 2.13, 2.14]}, "next_atom_beyond_those_A": 3.24, "Voronoi_volume_A3": 8.5, "Bader_charge_e": -1.08}, "over_the_lowest_form_eV": {"r²SCAN": 1.35}}, {"form": "G", "N": {"height_A": 2.59, "neighbours_A": {"Ru": [1.85, 1.87, 1.88, 1.88]}, "next_atom_beyond_those_A": 2.85, "Voronoi_volume_A3": 9.6, "Bader_charge_e": -0.98}, "over_the_lowest_form_eV": {"r²SCAN": 1.42}}], "lowest_form_over_the_lowest_state_of_N_here_eV": {"r²SCAN": 0.0, "PBEsol": 0.0, "RPBE": 0.0}, "main_hops": [{"hop": 1, "between_forms": ["A", "B"], "atoms_that_move_A": [["N", 1.56]], "N_at_the_top": {"height_A": 0.0, "neighbours_A": {"Ru": [1.92, 1.92, 1.95, 1.95]}, "next_atom_beyond_those_A": 2.66, "Voronoi_volume_A3": 9.4, "Bader_charge_e": -1.04}, "top_over_its_two_ends_eV": {"r²SCAN": [0.95, 0.91]}, "top_over_the_lowest_form_eV": {"r²SCAN": 0.95}}, {"hop": 2, "between_forms": ["D", "C"], "atoms_that_move_A": [["N", 1.9]], "N_at_the_top": {"height_A": 3.12, "neighbours_A": {"Ru": [1.83, 1.83, 1.83]}, "next_atom_beyond_those_A": 2.58, "Voronoi_volume_A3": 9.4, "Bader_charge_e": -0.95}, "top_over_its_two_ends_eV": {"r²SCAN": [0.75, 0.88]}, "top_over_the_lowest_form_eV": {"r²SCAN": 2.01}}, {"hop": 3, "between_forms": ["F", "G"], "atoms_that_move_A": [["N", 1.54]], "N_at_the_top": {"height_A": 2.13, "neighbours_A": {"Ru": [1.82, 1.85, 1.89]}, "next_atom_beyond_those_A": 2.37, "Voronoi_volume_A3": 9.2, "Bader_charge_e": -1.0}, "top_over_its_two_ends_eV": {"r²SCAN": [0.8, 0.74]}, "top_over_the_lowest_form_eV": {"r²SCAN": 2.16}}, {"hop": 4, "between_forms": ["C", "E"], "atoms_that_move_A": [["N", 2.18]], "N_at_the_top": {"height_A": 3.65, "neighbours_A": {"Ru": [1.82, 1.82, 1.82]}, "next_atom_beyond_those_A": 2.64, "Voronoi_volume_A3": 9.4, "Bader_charge_e": -0.94}, "top_over_its_two_ends_eV": {"r²SCAN": [1.05, 0.93]}, "top_over_the_lowest_form_eV": {"r²SCAN": 2.19}}, {"hop": 5, "between_forms": ["G", "E"], "atoms_that_move_A": [["N", 1.64]], "N_at_the_top": {"height_A": 3.28, "neighbours_A": {"Ru": [1.82, 1.85, 1.85]}, "next_atom_beyond_those_A": 2.38, "Voronoi_volume_A3": 9.0, "Bader_charge_e": -1.0}, "top_over_its_two_ends_eV": {"r²SCAN": [0.79, 0.96]}, "top_over_the_lowest_form_eV": {"r²SCAN": 2.21}}], "lowest_route_along_[1-210]": {"hops_in_a_repeat": 2, "repeat_A": {"[1-210]": 2.7, "[10-1-4]": 0.0}, "highest_hop": 1, "migration_barrier_eV": {"r²SCAN": 0.95, "PBEsol": 0.96, "RPBE": 0.84}}, "lowest_route_along_[10-1-4]": {"hops_in_a_repeat": 10, "repeat_A": {"[1-210]": 4.06, "[10-1-4]": 8.84}, "highest_hop": 5, "migration_barrier_eV": {"r²SCAN": 2.21, "PBEsol": 2.34, "RPBE": 2.01}}}], "result": {"in the perfect crystal": {"carried_in_r²SCAN_by": "N as an interstitial", "activation_energy_eV": {"r²SCAN": 1.01, "PBEsol": 1.06, "RPBE": 0.88}}, "along [1-210]": {"carried_in_r²SCAN_by": "N as an interstitial", "activation_energy_eV": {"r²SCAN": 0.95, "PBEsol": 0.96, "RPBE": 0.84}}, "along [10-1-4]": {"carried_in_r²SCAN_by": "N as an interstitial", "activation_energy_eV": {"r²SCAN": 2.21, "PBEsol": 2.34, "RPBE": 2.01}}, "segregation_energy_eV_negative_if_bound": {"r²SCAN": -1.26, "PBEsol": -1.32, "RPBE": -1.16}, "easiest_top_over_the_lowest_state_in_the_perfect_crystal_eV": {"r²SCAN": -0.31, "PBEsol": -0.36, "RPBE": -0.32}, "easiest_direction_less_the_perfect_crystal_eV": {"r²SCAN": -0.05, "PBEsol": -0.11, "RPBE": -0.04}, "agreement": "In PBEsol the activation energy is lower along the boundary. In r²SCAN and RPBE the difference is within 0.05 eV of zero. They span 0.07 eV, or 64% of the largest.", "with_the_segregation_energy_counted": {"about": "That difference plus the segregation energy is the change in the activation energy of the flux of N, while it's dilute and in equilibrium with the perfect crystal. A strongly bound one soon fills its sites, and then gains less.", "easiest_direction_less_the_perfect_crystal_eV": {"r²SCAN": -1.31, "PBEsol": -1.42, "RPBE": -1.2}, "agreement": "The methods agree on the sign. In r²SCAN, PBEsol and RPBE that flux has a lower activation energy along the boundary. They span 0.22 eV, or 15% of the largest."}, "log10_rates": {"about": "The common logarithm of (kT/h) exp(−E/kT), per second, with that activation energy as E. The prefactor is assumed, and entropies and correlation are left out, so it may be off by a few powers of ten.", "at_100_C": {"easiest direction": {"r²SCAN": 0.1, "PBEsol": -0.1, "RPBE": 1.5, "spread": 1.6}, "perfect crystal": {"r²SCAN": -0.8, "PBEsol": -1.4, "RPBE": 1.0, "spread": 2.4}}, "at_400_C": {"easiest direction": {"r²SCAN": 6.0, "PBEsol": 6.0, "RPBE": 6.9, "spread": 0.9}, "perfect crystal": {"r²SCAN": 5.6, "PBEsol": 5.2, "RPBE": 6.6, "spread": 1.4}}}}, "structures": {"of": "N as an interstitial, at the boundary, relaxed in r²SCAN", "cell_A": [[8.1123, 0.0, 0.0], [-4.0562, 8.8405, 0.0], [0.0, 0.0, 25.0707]], "boundary_at_z_A": 12.54, "symbols": "Ru Ru Ru Ru Ru Ru Ru Ru Ru Ru Ru Ru Ru Ru Ru Ru Ru Ru Ru Ru Ru Ru Ru Ru Ru Ru Ru Ru Ru Ru Ru Ru Ru Ru Ru Ru Ru Ru Ru Ru Ru Ru Ru Ru Ru Ru Ru Ru Ru Ru Ru Ru Ru Ru Ru Ru Ru Ru Ru Ru Ru Ru Ru Ru Ru Ru Ru Ru Ru Ru Ru Ru Ru Ru Ru Ru Ru Ru Ru Ru Ru Ru Ru Ru Ru Ru Ru Ru Ru Ru Ru Ru Ru Ru Ru Ru Ru Ru Ru Ru Ru Ru Ru Ru Ru Ru Ru Ru Ru Ru Ru Ru Ru Ru Ru Ru Ru Ru Ru Ru Ru Ru Ru Ru Ru Ru Ru Ru Ru Ru Ru Ru N", "lowest_form_A": [[1.35, 8.22, 0.0], [1.35, 1.65, 0.0], [1.35, 4.11, 1.18], [0.0, 6.35, 1.33], [0.0, 6.35, 23.74], [1.35, 4.11, 23.9], [4.06, 8.22, 0.0], [4.06, 1.65, 0.0], [4.06, 4.11, 1.18], [2.7, 6.35, 1.33], [2.7, 6.35, 23.74], [4.06, 4.11, 23.9], [6.76, 8.22, 0.0], [6.76, 1.65, 0.0], [6.76, 4.11, 1.18], [5.41, 6.35, 1.33], [5.41, 6.35, 23.74], [6.76, 4.11, 23.9], [1.35, 0.0, 2.2], [0.0, 2.25, 2.36], [-0.0, 4.71, 3.38], [1.35, 6.99, 3.51], [-0.0, 0.61, 4.47], [1.35, 2.86, 4.65], [1.35, 5.35, 5.61], [-0.0, 7.61, 5.79], [1.35, 1.23, 6.72], [-0.0, 3.48, 6.9], [-0.01, 5.98, 7.85], [1.35, 8.23, 8.03], [-0.0, 1.85, 9.0], [1.35, 4.13, 9.11], [1.35, 6.62, 10.13], [-0.0, 8.83, 10.32], [1.35, 2.44, 11.16], [-0.05, 4.74, 11.28], [-0.02, 0.6, 12.54], [-0.01, 7.15, 12.53], [-0.05, 4.74, 13.8], [1.35, 2.44, 13.91], [-0.0, 8.83, 14.75], [1.35, 6.62, 14.94], [1.35, 4.13, 15.96], [-0.0, 1.85, 16.07], [1.35, 8.23, 17.04], [-0.01, 5.98, 17.22], [-0.0, 3.48, 18.17], [1.35, 1.23, 18.35], [-0.0, 7.61, 19.28], [1.35, 5.35, 19.46], [1.35, 2.86, 20.42], [-0.0, 0.61, 20.6], [1.35, 6.99, 21.56], [-0.0, 4.71, 21.69], [0.0, 2.25, 22.71], [1.35, 0.0, 22.87], [4.05, 0.0, 2.2], [2.7, 2.25, 2.36], [2.7, 4.71, 3.38], [4.06, 6.99, 3.51], [2.7, 0.61, 4.47], [4.06, 2.86, 4.65], [4.05, 5.35, 5.6], [2.7, 7.61, 5.79], [4.05, 1.23, 6.71], [2.71, 3.48, 6.9], [2.7, 5.98, 7.85], [4.05, 8.23, 8.04], [2.7, 1.85, 9.0], [4.06, 4.12, 9.14], [4.06, 6.6, 10.14], [2.7, 8.83, 10.32], [4.07, 2.47, 11.2], [2.75, 4.74, 11.28], [2.72, 0.6, 12.54], [2.7, 7.16, 12.53], [2.75, 4.74, 13.8], [4.07, 2.47, 13.87], [2.7, 8.83, 14.75], [4.06, 6.6, 14.93], [4.06, 4.12, 15.94], [2.7, 1.85, 16.07], [4.05, 8.23, 17.03], [2.7, 5.98, 17.22], [2.71, 3.48, 18.17], [4.06, 1.23, 18.36], [2.7, 7.61, 19.28], [4.05, 5.35, 19.47], [4.06, 2.86, 20.42], [2.7, 0.61, 20.6], [4.06, 6.99, 21.56], [2.7, 4.71, 21.69], [2.7, 2.24, 22.71], [4.05, 0.0, 22.87], [6.76, 0.0, 2.2], [5.41, 2.24, 2.36], [5.41, 4.71, 3.38], [6.76, 6.99, 3.51], [5.41, 0.61, 4.47], [6.76, 2.86, 4.65], [6.76, 5.35, 5.6], [5.41, 7.61, 5.79], [6.76, 1.23, 6.71], [5.41, 3.48, 6.88], [5.4, 5.98, 7.86], [6.76, 8.23, 8.04], [5.4, 1.84, 8.99], [6.75, 4.12, 9.13], [6.75, 6.6, 10.14], [5.41, 8.83, 10.32], [6.73, 2.47, 11.2], [5.41, 4.73, 11.34], [5.41, 0.59, 12.54], [5.4, 7.19, 12.53], [5.41, 4.73, 13.73], [6.74, 2.47, 13.87], [5.41, 8.83, 14.75], [6.75, 6.6, 14.93], [6.75, 4.12, 15.94], [5.41, 1.84, 16.08], [6.76, 8.23, 17.03], [5.41, 5.98, 17.22], [5.41, 3.48, 18.19], [6.76, 1.23, 18.36], [5.41, 7.61, 19.28], [6.76, 5.35, 19.47], [6.76, 2.86, 20.42], [5.41, 0.61, 20.6], [6.76, 6.99, 21.56], [5.41, 4.71, 21.69], [5.41, 2.24, 22.71], [6.76, 0.0, 22.87], [1.35, 3.99, 12.53]], "top_of_the_easiest_route_A": [[1.35, 8.22, 0.0], [1.35, 1.65, 0.0], [1.35, 4.11, 1.18], [0.0, 6.35, 1.33], [0.0, 6.35, 23.74], [1.35, 4.11, 23.9], [4.06, 8.22, 0.0], [4.06, 1.65, 0.0], [4.06, 4.11, 1.18], [2.7, 6.35, 1.33], [2.7, 6.35, 23.74], [4.06, 4.11, 23.9], [6.76, 8.22, 0.0], [6.76, 1.65, 0.0], [6.76, 4.11, 1.18], [5.41, 6.35, 1.33], [5.41, 6.35, 23.74], [6.76, 4.11, 23.9], [1.35, 0.0, 2.2], [0.0, 2.25, 2.36], [-0.0, 4.71, 3.38], [1.35, 6.99, 3.51], [-0.0, 0.61, 4.47], [1.35, 2.86, 4.65], [1.35, 5.35, 5.6], [0.0, 7.61, 5.79], [1.35, 1.23, 6.72], [-0.0, 3.48, 6.9], [-0.0, 5.98, 7.85], [1.35, 8.23, 8.02], [0.0, 1.84, 8.99], [1.36, 4.13, 9.1], [1.36, 6.61, 10.12], [-0.0, 8.82, 10.32], [1.38, 2.41, 11.14], [-0.02, 4.79, 11.23], [-0.03, 0.58, 12.54], [0.0, 7.16, 12.54], [-0.02, 4.79, 13.85], [1.38, 2.41, 13.93], [-0.0, 8.82, 14.75], [1.36, 6.61, 14.95], [1.36, 4.13, 15.97], [0.0, 1.84, 16.08], [1.35, 8.23, 17.05], [-0.0, 5.98, 17.22], [-0.0, 3.49, 18.17], [1.35, 1.23, 18.36], [0.0, 7.61, 19.28], [1.35, 5.35, 19.47], [1.35, 2.86, 20.42], [-0.0, 0.61, 20.6], [1.35, 6.99, 21.56], [-0.0, 4.71, 21.69], [-0.0, 2.25, 22.71], [1.35, 0.0, 22.87], [4.05, 0.0, 2.2], [2.7, 2.25, 2.36], [2.7, 4.71, 3.38], [4.06, 6.99, 3.51], [2.7, 0.61, 4.47], [4.06, 2.86, 4.64], [4.05, 5.35, 5.6], [2.7, 7.61, 5.79], [4.06, 1.23, 6.7], [2.71, 3.49, 6.89], [2.7, 5.98, 7.85], [4.06, 8.23, 8.04], [2.72, 1.85, 8.98], [4.05, 4.12, 9.13], [4.04, 6.59, 10.16], [2.7, 8.83, 10.32], [4.06, 2.47, 11.19], [2.71, 4.74, 11.34], [2.73, 0.58, 12.54], [2.7, 7.18, 12.54], [2.71, 4.74, 13.74], [4.06, 2.47, 13.88], [2.7, 8.83, 14.76], [4.04, 6.59, 14.91], [4.05, 4.12, 15.94], [2.72, 1.85, 16.09], [4.06, 8.23, 17.03], [2.7, 5.98, 17.22], [2.71, 3.49, 18.18], [4.06, 1.23, 18.36], [2.7, 7.61, 19.28], [4.05, 5.35, 19.47], [4.06, 2.86, 20.43], [2.7, 0.61, 20.6], [4.06, 7.0, 21.56], [2.7, 4.71, 21.69], [2.7, 2.25, 22.71], [4.05, 0.0, 22.87], [6.76, 0.0, 2.2], [5.41, 2.24, 2.36], [5.41, 4.71, 3.38], [6.76, 6.99, 3.51], [5.41, 0.61, 4.47], [6.76, 2.86, 4.65], [6.76, 5.35, 5.6], [5.41, 7.61, 5.79], [6.76, 1.23, 6.71], [5.41, 3.49, 6.89], [5.4, 5.98, 7.86], [6.76, 8.22, 8.03], [5.41, 1.84, 9.0], [6.75, 4.13, 9.13], [6.72, 6.62, 10.12], [5.4, 8.82, 10.31], [6.74, 2.47, 11.19], [5.4, 4.73, 11.35], [5.4, 0.6, 12.54], [5.4, 7.18, 12.53], [5.4, 4.73, 13.72], [6.74, 2.47, 13.88], [5.4, 8.82, 14.76], [6.72, 6.62, 14.95], [6.75, 4.13, 15.94], [5.41, 1.84, 16.07], [6.76, 8.22, 17.04], [5.4, 5.98, 17.22], [5.41, 3.49, 18.18], [6.76, 1.23, 18.36], [5.41, 7.61, 19.28], [6.76, 5.35, 19.47], [6.76, 2.86, 20.42], [5.41, 0.61, 20.6], [6.76, 6.99, 21.56], [5.41, 4.71, 21.69], [5.41, 2.24, 22.71], [6.76, 0.0, 22.87], [0.65, 3.56, 12.54]]}, "run_times": ["search for forms and paths on the learned potential PET-MAD, 18 runs (96 to 133 atoms): 1 to 1,665 s each on 8 vCPUs (AMD EPYC, AMD EPYC 9755, Intel Xeon).", "search for forms and paths on the learned potential PET-MAD, 2 runs (132 to 133 atoms): 23 to 1,782 s each on 16 vCPUs (AMD EPYC, AMD EPYC 9755).", "r²SCAN relaxations of forms, paths and saddles in the DFT code, 37 runs (96 to 133 atoms): 153 to 1,979 s each on 8 vCPUs (AMD EPYC, Intel Xeon).", "force constants on the learned potential PET-MAD, from which DFT's optimiser starts, 2 runs (132 atoms): 50 s each on 8 vCPUs (AMD EPYC 9755).", "r²SCAN relaxations of forms, paths and saddles in the DFT code, 2 runs (132 atoms): 15 to 16 s each on one H100.", "r²SCAN single point, with a search for lower electronic states, in the DFT code, 14 runs (132 to 133 atoms): 49 to 60 s each on one H100.", "PBEsol stresses of the perfect crystal, for its lattice, in the DFT code (2 atoms): 13 s on 16 vCPUs (AMD EPYC).", "PBEsol single point, with a search for lower electronic states, in the DFT code, 7 runs (132 to 133 atoms): 25 to 34 s each on one H100.", "RPBE stresses of the perfect crystal, for its lattice, in the DFT code (2 atoms): 13 s on 16 vCPUs (AMD EPYC).", "RPBE single point, with a search for lower electronic states, in the DFT code, 7 runs (132 to 133 atoms): 26 to 29 s each on one H100.", "r²SCAN single point, with a search for lower electronic states, in the DFT code, 4 runs (96 to 97 atoms): 584 to 807 s each on 8 vCPUs (AMD EPYC).", "PBEsol single point, with a search for lower electronic states, in the DFT code, 4 runs (96 to 97 atoms): 351 to 420 s each on 8 vCPUs (AMD EPYC).", "RPBE single point, with a search for lower electronic states, in the DFT code, 4 runs (96 to 97 atoms): 338 to 365 s each on 8 vCPUs (AMD EPYC)."]}